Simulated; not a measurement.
{"material": "Pm-3m NbRh₃(100) on I-4 Cu₂ZnSnSe₄(100)", "family": "metals on semiconductors and insulators", "design": {"substrate": "Cu2ZnSnSe4", "film": "NbRh3", "fit": 1}, "method": "One abrupt interface between two stoichiometric slabs in vacuum, at 0 K, with the film strained to the substrate. Indices are on the axes of each space group's standard setting. Each crystal was relaxed beforehand in r²SCAN+rVV10 in VASP. The learned potential PET-MAD ranked its faces and endings, and with D3 chose the arrangement, and but for magnetic metals and some other magnets set the film's thinning and inner displacements and each slab's far face, which DFT holds as they are. r²SCAN+rVV10 in our DFT code (PAW, 480 eV, dipole correction) relaxed up to 6 Å on each side of the interface, and the same atoms of each slab alone, for up to three pairs of endings. The values are those of the pair with the highest work of separation less the cost of its two cuts, which is the potential's less what the bare slabs gain in DFT. Band edges are those of the unstrained bulk crystals in HSE06, plus any spin–orbit shift from r²SCAN in VASP, lined up by the atoms' potentials in each slab's middle, and followed to the interface along any field there.", "check_against_measurements": {"summary": "The barriers were compared with published measurements on 249 pairs, whatever face was measured and with a pair's two barriers related by its measured gap, and were 0.45 eV off for electrons and 0.53 for holes (root mean square), with the largest misses on wide gaps. Their differences between two substrates under one metal beat predicting none, though for electrons only narrowly without the gaps of over 5 eV, but those between two metals on one substrate didn't: they were 0.44 eV off against 0.38, though 70% of those measured at 0.2 eV or more had the right sign. The works were compared with those of 62 pairs, mostly from liquid drops on ceramics or glass and then raised by 28% (the median by which the solid metals' calculated surface energies exceed their liquids' measured surface tensions), and were 0.76 J/m² too high on average, most of all on nitrides, SiC and diamond, and their differences were worse than predicting none (1.04 against 0.54 J/m²). The dipole is unchecked. Where two metals' barriers were calculated to differ by 0.65 eV or more, the measured difference was typically a third of that, so a ranking of metals is the calculation's, and may not hold in real contacts. The 25 electron barriers that were calculated at 0.6 eV or less, with 1.5 eV or more for holes, were 0.5 eV too low on average. About a fifth of the library was added after this comparison: most of its magnets, ordered alloys and semimetals, every crystal of over 24 atoms, and those with Pr, Nd or a noble gas. Eleven electron barriers with those metals, seven of them Cr's, were then 0.77 eV off, or 0.43 without Cr on BN, which was 2.2 eV too low. Three more were stopped unfinished.", "properties": {"electron barrier": {"bar": "missed, with an error in a change of substrate of 0.63 eV, against a bar of 0.40 and 1.31 for predicting no change", "least_change_taken_as_resolved": "0.65 eV"}, "hole barrier": {"bar": "missed, with an error in a change of substrate of 0.80 eV, against a bar of 0.40 and 1.71 for predicting no change", "least_change_taken_as_resolved": "0.8 eV"}}, "failed": {"a barrier's change between two metals on one substrate": "an error of 0.44 eV, against a bar of 0.40 and 0.38 for predicting no change", "work of separation": "an error in a change of 1.04 J/m², against a bar of 0.45 and 0.54 for predicting no change"}}, "warnings": ["Nothing tests how far the two crystals would react in time, or whether this interface could be grown. Other faces, endings or oxygen contents can give very different values."], "caution": "Some of these results are doubtful; see the notes after them.", "substrate": {"formula": "Cu2ZnSnSe4", "space_group": "I-4", "lattice_lengths_A": [5.678, 5.678, 11.33], "face": "(100)", "cells_in_the_ending": 1, "outer_planes_before_relaxing": "Se₂, Cu₂ZnSn at 1.5 Å, Se₄ at 2.9 Å (the cut goes through a plane of Se₄, and leaves it partly filled, with Se₂)", "on_the_relaxed_bare_face": "each element's outermost atom lies at a depth of 0.0 Å for Se, 1.4 Å for Sn, 1.8 Å for Cu and 1.9 Å for Zn", "hse06_gap_eV": 0.76, "r2scan_rvv10_gap_without_spin_orbit_coupling_eV": 0.08, "spin_orbit_coupling_included": true, "bare_ionisation_energy_eV": 6.0, "bare_electron_affinity_eV": 5.24}, "film": {"formula": "NbRh3", "space_group": "Pm-3m", "lattice_lengths_A": [3.86, 3.86, 3.86], "face": "(100)", "cells_in_the_ending": 1, "outer_planes_before_relaxing": "NbRh, Rh₂ at 1.9 Å", "on_the_relaxed_bare_face": "each element's outermost atom lies at a depth of 0.0 Å for Rh and 0.2 Å for Nb", "note": "The lattice lengths are the unstrained crystal's, and the bare levels the strained film's.", "bare_work_function_eV": 4.71}, "fit": "4 cells of NbRh₃(100) on 1 of Cu₂ZnSnSe₄(100), with [011] along [010], in 64.3 Å² and 112 atoms; the film is strained by +4.0% and +3.8% in the plane and −3.6% along its normal", "values": {"electron_barrier_eV": 0.22, "hole_barrier_eV": 0.54, "work_of_separation_J_per_m2": 2.7, "shortest_distance_across_A": 2.45, "interface_dipole_eV": -0.75}, "standard_errors": {"work_of_separation_J_per_m2": 0.02, "electron_barrier_eV": 0.21, "hole_barrier_eV": 0.21, "interface_dipole_eV": 0.4, "shortest_distance_across_A": 0.05}, "definitions": {"electron_barrier_eV": "The substrate's conduction edge less the Fermi level.", "hole_barrier_eV": "The Fermi level less the substrate's valence edge.", "work_of_separation_J_per_m2": "The energy to part the interface into two relaxed slabs, with the film still strained.", "shortest_distance_across_A": "The shortest distance between an atom of the substrate and one of the film.", "interface_dipole_eV": "How far joining raises the film's levels against the substrate's, from where a common vacuum level puts them.", "standard_errors": "Rough allowances for tied endings, a field in a slab, charge in r²SCAN's bands or a semimetal's gap on the k-mesh. They aren't statistical, and leave out the method's own error."}, "search": ["the learned potential PET-MAD, with D3's dispersion, relaxed 32 placings of 4 pairs of endings, and has a work of separation of 2.74 J/m² for this one", "Cu₂ZnSnSe₄ ends, before relaxing and in one cell of its face, in Se₂, Cu₂ZnSn at 1.5 Å, Se₄ at 2.9 Å (the cut goes through a plane of Se₄, and leaves it partly filled, with Se₂)", "NbRh₃ ends, before relaxing and in one cell of its face, in NbRh, Rh₂ at 1.9 Å"], "other_endings": ["in the same DFT with Cu₂ZnSnSe₄ ending in another arrangement of the same planes, which ranks 0.05 J/m² behind: electron barrier 0.35 eV, hole barrier 0.42 eV, dipole −0.06 eV and work of separation 2.68 J/m², with a bare ionisation energy of 5.19 eV for Cu₂ZnSnSe₄ and Rh–Se nearest across (its joined cell's furthest atom, of Cu, moved 2.56 Å; less sure, for charge in r²SCAN's own bands, a rearranged joined cell, a rearranged bare slab and the start of a reaction or of mixing)", "in the same DFT with Cu₂ZnSnSe₄ ending in another arrangement of the same planes and NbRh₃ ending in Rh₂, NbRh at 1.9 Å, which ranks 0.06 J/m² behind: electron barrier 0.32 eV, hole barrier 0.44 eV, dipole −0.09 eV and work of separation 2.67 J/m², with a bare ionisation energy of 5.19 eV for Cu₂ZnSnSe₄, a bare work function of 4.66 eV for NbRh₃ and Rh–Se nearest across (its joined cell's furthest atom, of Cu, moved 2.16 Å; less sure, for charge in r²SCAN's own bands, a rearranged joined cell, a rearranged bare slab and the start of a reaction or of mixing)", "another pair of endings ties with the first, in this ranking or in the potential's alone, so its values could have come first"], "bonding": "shortest distance across 2.45 Å (Rh–Zn, the film's atom first); contacts within 1.17 times their covalent radii and 0.7 Å of both atoms' shortest: Rh–Zn 1.6 per nm² at 2.45 Å, Rh–Se 6.2 per nm² at 2.47–2.61 Å, Rh–Cu 6.2 per nm² at 2.59–2.81 Å, Nb–Se 6.2 per nm² at 2.63–2.78 Å, Rh–Sn 1.6 per nm² at 2.67 Å, Nb–Cu 6.2 per nm² at 2.71–2.78 Å, Nb–Zn 1.6 per nm² at 3.00 Å, Nb–Sn 1.6 per nm² at 3.04 Å", "structure": {"cell_A": [[5.678, 0.0, 0.0], [0.0, 11.33, 0.0], [0.0, 0.0, 48.0]], "symbols": "Se Se Cu Cu Zn Sn Se Se Se Se Cu Cu Zn Sn Se Se Se Se Cu Cu Zn Sn Se Se Se Se Cu Cu Zn Sn Se Se Se Se Cu Cu Zn Sn Se Se Se Se Cu Cu Zn Sn Se Se Se Se Cu Cu Zn Sn Se Se Se Se Cu Cu Zn Sn Se Se Rh Rh Nb Rh Rh Rh Nb Rh Rh Rh Nb Rh Rh Rh Nb Rh Rh Rh Nb Rh Rh Rh Nb Rh Rh Rh Nb Rh Rh Rh Nb Rh Rh Rh Nb Rh Rh Rh Nb Rh Rh Rh Nb Rh Rh Rh Nb Rh", "substrate_atoms": 64, "positions_from_the_learned_potential_A": [[4.4, 1.29, 7.52], [1.31, 4.44, 7.44], [2.57, 5.01, 9.23], [0.0, 8.5, 10.14], [3.07, 0.71, 9.29], [0.04, 2.94, 8.9], [1.52, 6.89, 10.43], [4.14, 10.08, 10.48], [4.23, 4.24, 10.64], [1.34, 1.43, 10.67], [5.63, 11.25, 11.97], [2.82, 2.81, 11.97], [5.68, 5.66, 11.98], [2.82, 8.48, 12.01], [4.21, 1.36, 13.32], [1.52, 4.31, 13.37], [1.32, 9.97, 13.47], [4.31, 7.02, 13.52], [2.84, 5.67, 14.84], [0.0, 8.5, 14.84], [2.84, 11.33, 14.84], [0.0, 2.83, 14.84], [1.37, 7.02, 16.16], [4.36, 9.97, 16.2], [4.16, 4.31, 16.31], [1.47, 1.36, 16.36], [0.0, 0.0, 17.68], [2.84, 2.83, 17.68], [0.0, 5.67, 17.68], [2.84, 8.5, 17.68], [4.21, 1.36, 19.0], [1.52, 4.31, 19.04], [1.32, 9.97, 19.15], [4.31, 7.02, 19.2], [2.84, 5.67, 20.52], [0.0, 8.5, 20.52], [2.84, 0.0, 20.52], [0.0, 2.83, 20.52], [1.37, 7.02, 21.84], [4.36, 9.97, 21.88], [4.16, 4.31, 21.99], [1.47, 1.36, 22.03], [0.0, 0.0, 23.36], [2.84, 2.83, 23.36], [0.0, 5.67, 23.36], [2.84, 8.5, 23.36], [4.21, 1.36, 24.68], [1.52, 4.31, 24.72], [1.28, 9.95, 24.8], [4.35, 7.01, 24.85], [2.95, 5.55, 26.19], [0.01, 8.45, 26.24], [2.73, 0.0, 26.19], [5.59, 2.91, 26.21], [1.6, 7.07, 27.42], [4.34, 10.03, 27.4], [4.49, 4.62, 27.86], [1.55, 1.63, 27.65], [0.47, 0.94, 29.66], [3.26, 3.75, 29.66], [0.93, 5.56, 29.2], [3.51, 8.13, 28.93], [3.56, 0.91, 29.86], [0.76, 9.45, 29.85], [3.38, 0.9, 40.56], [3.39, 3.73, 40.56], [1.97, 2.32, 38.91], [4.8, 2.32, 38.84], [3.38, 0.9, 36.97], [3.38, 3.73, 36.97], [1.97, 2.33, 35.21], [4.81, 2.32, 35.15], [3.35, 0.94, 33.29], [3.37, 3.73, 33.27], [1.9, 2.38, 31.54], [4.8, 2.35, 31.45], [3.38, 6.56, 40.56], [3.39, 9.4, 40.56], [1.97, 7.98, 38.91], [4.8, 7.98, 38.84], [3.38, 6.57, 36.97], [3.38, 9.4, 36.97], [1.97, 7.98, 35.19], [4.8, 7.98, 35.13], [3.45, 6.53, 33.22], [3.38, 9.37, 33.22], [1.98, 7.85, 31.56], [4.79, 8.02, 31.26], [0.54, 3.73, 40.56], [0.55, 6.57, 40.56], [4.8, 5.15, 38.91], [1.96, 5.15, 38.84], [0.54, 3.74, 36.97], [0.54, 6.57, 36.97], [4.79, 5.16, 35.21], [1.96, 5.16, 35.13], [0.49, 3.76, 33.28], [0.52, 6.57, 33.22], [4.8, 5.1, 31.49], [1.92, 5.11, 31.41], [0.54, 9.4, 40.56], [0.55, 0.9, 40.56], [4.8, 10.82, 38.91], [1.96, 10.81, 38.84], [0.54, 9.4, 36.97], [0.54, 0.9, 36.97], [4.8, 10.81, 35.19], [1.97, 10.8, 35.13], [0.59, 9.35, 33.25], [0.52, 0.9, 33.3], [4.84, 10.8, 31.62], [1.97, 10.92, 31.43]], "relaxed_positions_A": [[4.4, 1.29, 7.52], [1.31, 4.44, 7.44], [2.57, 5.01, 9.23], [0.0, 8.5, 10.14], [3.07, 0.71, 9.29], [0.04, 2.94, 8.9], [1.52, 6.89, 10.43], [4.14, 10.08, 10.48], [4.23, 4.24, 10.64], [1.34, 1.43, 10.67], [5.63, 11.25, 11.97], [2.82, 2.81, 11.97], [5.68, 5.66, 11.98], [2.82, 8.48, 12.01], [4.21, 1.36, 13.32], [1.52, 4.31, 13.37], [1.32, 9.97, 13.47], [4.31, 7.02, 13.52], [2.84, 5.67, 14.84], [0.0, 8.5, 14.84], [2.84, 11.33, 14.84], [0.0, 2.83, 14.84], [1.37, 7.02, 16.16], [4.36, 9.97, 16.2], [4.16, 4.31, 16.31], [1.47, 1.36, 16.36], [0.0, 0.0, 17.68], [2.84, 2.83, 17.68], [0.0, 5.67, 17.68], [2.84, 8.5, 17.68], [4.21, 1.36, 19.0], [1.52, 4.31, 19.04], [1.32, 9.97, 19.15], [4.31, 7.02, 19.2], [2.84, 5.67, 20.52], [0.0, 8.5, 20.52], [2.84, 0.0, 20.52], [0.0, 2.83, 20.52], [1.37, 7.02, 21.84], [4.36, 9.97, 21.88], [4.16, 4.31, 21.99], [1.47, 1.36, 22.03], [0.0, 0.0, 23.36], [2.84, 2.83, 23.36], [0.0, 5.67, 23.36], [2.84, 8.5, 23.36], [4.21, 1.36, 24.68], [1.52, 4.31, 24.72], [1.28, 9.95, 24.8], [4.35, 7.01, 24.86], [2.94, 5.59, 26.17], [0.02, 8.45, 26.25], [2.73, -0.01, 26.18], [5.6, 2.91, 26.2], [1.6, 7.08, 27.44], [4.36, 10.03, 27.41], [4.5, 4.62, 27.83], [1.55, 1.63, 27.64], [0.46, 0.95, 29.64], [3.26, 3.76, 29.63], [1.0, 5.51, 29.17], [3.49, 8.18, 28.95], [3.56, 0.92, 29.86], [0.76, 9.44, 29.84], [3.39, 0.89, 40.57], [3.39, 3.73, 40.57], [1.97, 2.31, 38.93], [4.81, 2.31, 38.86], [3.39, 0.9, 36.99], [3.38, 3.73, 36.99], [1.98, 2.32, 35.21], [4.8, 2.32, 35.16], [3.35, 0.92, 33.3], [3.37, 3.74, 33.26], [1.9, 2.38, 31.54], [4.81, 2.32, 31.47], [3.39, 6.56, 40.57], [3.39, 9.39, 40.57], [1.97, 7.98, 38.93], [4.81, 7.97, 38.86], [3.39, 6.56, 36.99], [3.38, 9.39, 36.99], [1.97, 7.96, 35.18], [4.82, 7.97, 35.13], [3.44, 6.54, 33.19], [3.38, 9.37, 33.24], [1.98, 7.86, 31.57], [4.81, 8.04, 31.27], [0.55, 3.72, 40.57], [0.55, 6.56, 40.57], [4.81, 5.15, 38.93], [1.97, 5.14, 38.86], [0.55, 3.73, 36.99], [0.55, 6.56, 36.99], [4.79, 5.15, 35.19], [1.97, 5.16, 35.13], [0.5, 3.75, 33.27], [0.52, 6.55, 33.21], [4.81, 5.06, 31.48], [1.92, 5.09, 31.4], [0.55, 9.39, 40.57], [0.55, 0.89, 40.57], [4.81, 10.81, 38.93], [1.97, 10.81, 38.86], [0.55, 9.39, 36.99], [0.55, 0.89, 36.99], [4.79, 10.8, 35.19], [1.97, 10.79, 35.14], [0.59, 9.36, 33.25], [0.53, 0.91, 33.32], [4.86, 10.83, 31.65], [1.98, 10.91, 31.44]], "largest_force_eV_per_A": 0.014}, "notes_on_the_results": {"known_limit": "Against measurements of liquid metals on crystals with a gap, this method's works of separation did worse than predicting no change. They are those of ideal, clean faces, and can be many times the measured ones, above all on diamond, SiC and nitrides. Our DFT code often warns that a k-mesh, which is shifted off Γ, lacks the crystal's symmetry. For 107 bulk crystals with that warning, the HSE06 gaps were within 0.1 eV of VASP's. Its effect on the slabs is untested. ", "warnings": ["Cu₂ZnSnSe₄'s bare levels, and so the dipole, are those of its partly filled plane, and may be far from a real surface's. So may the line-up, where the crystals hardly bond.", "r²SCAN all but closes Cu₂ZnSnSe₄'s gap, so its edges are less sure.", "The Fermi level has reached r²SCAN's own conduction band, whose carriers hold it back, so the barriers are less sure. The edges are read just behind the relaxed atoms.", "The joined cell has rearranged, moving an atom of Se in Cu₂ZnSnSe₄ by 3.3 Å, and another search could end elsewhere.", "The crystals have begun to react or mix, and the values include that. These atoms have lost at least half of their shortest bonds to their own crystal, and are bonded to the other: 1 Se of Cu₂ZnSnSe₄ (from Zn to Rh)."]}, "run_times": ["structure search with the learned potential PET-MAD and D3 (112 atoms): 317 s on 16 vCPUs (AMD EPYC).", "r²SCAN+rVV10 potentials and edges of a bulk crystal in our DFT code (8 atoms): 9 s on 16 vCPUs (AMD EPYC).", "HSE06 band edges of a bulk crystal in our DFT code (8 atoms): 23 s on 16 vCPUs (Intel Xeon).", "r²SCAN+rVV10 relaxation of a slab in our DFT code, 7 runs (48 to 112 atoms): 104 to 690 s each on 16 vCPUs (AMD EPYC, Intel Xeon).", "r²SCAN+rVV10 single point of a slab in our DFT code, 3 runs (112 atoms): 179 to 330 s each on 60 vCPUs (AMD EPYC).", "r²SCAN+rVV10 single point of a slab in our DFT code, 4 runs (48 to 64 atoms): 68 to 162 s each on 16 vCPUs (AMD EPYC, Intel Xeon)."]}